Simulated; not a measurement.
{"reaction": "MoCl5 + Al(CH3)3 → Mo(CH3)Cl4 + Al(CH3)2Cl", "what": "Exchange of ligands in the gas: Cl on Mo changes places with CH3 on the Al of Al(CH3)3.", "about": "One reaction of two uncharged molecules in the gas. The first is a precursor for atomic layer or chemical vapour deposition, a fragment of one or the product of its earlier exchanges, and the other a co-reactant, etchant, by-product or radical that it may meet. Such reactions run where doses overlap, and are only analogues of those on a surface. The reaction was listed by rule, so the same pair may react faster in another way, and its molecules may never have been made. Each is taken as a monomer, though some, such as BH3 and many of Al's, dimerise. Formulas show which atoms are joined, and no multiple bonds.", "method": {"program": "PySCF 2.15.1, in Gaussian basis sets with density fitting. Elements beyond Kr have scalar-relativistic core potentials, and lighter ones no relativity.", "search": "The learned potential OrbMol-v2 searched each molecule's shapes, conformers and spins. It sought the path from random guesses with the bonds half made, and by drawing the free molecules together, and followed each saddle down on both sides. Isomers of one complex are taken to interconvert freely.", "structures": "The lowest few forms of each molecule and the lowest path's saddles were relaxed in ωB97X-D3(BJ), in def2-TZVP with def2-SVP on C and H. So were that path's intermediates, and the reactants' complex and the deepest one where the potential binds them by over 34 kJ/mol, in one whole spin. That functional also gave the harmonic vibrations (by finite differences), the dipoles, the Mayer bond orders and the Hirshfeld charges, whose free atoms are spherical, spin-restricted Hartree–Fock ones. A structure that is marked as repeated is ωB97X-V's instead, as are its vibrations.", "energies": "Single points on those structures in def2-TZVPD, with no counterpoise correction. ωB97M-V is the main method, and each molecule has the spin that is lowest in it. Open shells are unrestricted, and so is a singlet saddle, pair's complex or molecule with a partly filled d shell, where ωB97X-D3(BJ) finds that lower. Those states were tested for stability only in that functional, from which the others start. The d⁰ molecules of Cr, Ru and Os were tested too, unless a doubt says otherwise, but are taken as open shells only where all four functionals prefer that by 8 kJ/mol or more, since exact exchange favours it. Other singlet molecules are restricted and untested. r²SCAN has no exact exchange, and usually puts barriers too low. Spin–orbit coupling is left out, but for the levels of free O, OH and halogen atoms, which are from separate first-order PBE0 runs in our DFT code.", "CCSD(T)": "On restricted Hartree–Fock orbitals with a frozen core, in def2-TZVPP, plus MP2's change on going to def2-QZVPP. It isn't extrapolated to a complete basis. Transition metals' outer s and p shells, and the d shells of Ga to Br and In to I, are correlated in these valence bases with no counterpoise correction, which overbinds their saddles and complexes (by up to 26 kJ/mol, or 39%, in a few tests in MP2).", "thermal_terms": "Ideal gases at 1 bar, of rigid rotors with unscaled harmonic vibrations, each in one conformer. The entropy of modes under about 100 cm⁻¹ is damped by Grimme's formula. All the methods share these terms.", "rates": "Transition-state theory from the free reactants over each saddle, with Eckart's tunnelling. That is in series with their meeting, as hard spheres 5 Å across, and with the products' parting, by detailed balance with such a meeting (or for a single product, with its falling apart at kT/h). They're forward rates, in the limit of high pressure, with any complex in a steady state. An error of 10 kJ/mol changes one eightfold at 300 °C. The shared entropies' error can be tenfold too, and isn't in the spread."}, "known_errors": ["Against measurements on small molecules, ωB97M-V missed three of our five marks. Its reaction enthalpies are off by 7 kJ/mol on average (8%) in 27 cases with no transition metal, which passed, and by 20 (24%) in 14 with one, which missed. Its 16 rates of abstraction are off threefold on average, which passed. Its 12 other rates are off twentyfold, and their changes between like cases by 106%, which missed. The worst are its only two of transition metals: Ti(NMe2)4 with NH3 is ten million times too slow, for no known reason, and Fe(CO)4 with H2, which changes spin, 20,000 times too fast. Its 20 activation energies are off by 7 kJ/mol (42%), which missed. In that order CCSD(T), which lacks that Ti case, is off by 6%, 16%, elevenfold, eightfold and 21%. Four more cases have no calculated rate. Nearly all the rates are of silanes and germanes, and none is of Mo, W, Ru, Rh or Ir, nor of an exchange between centres, a silylation, an addition to an oxo or a transfer of O.", "In 47 random cases with a rate, most of them small, a separate search from other random starts gave one over ten times higher in 1 (2%), by 300,000 times, and over ten times lower in 2.", "DFT refines only the potential's lowest saddle for a stage, unless that fails. "], "molecules": {"MoCl5": {"spin": "doublet", "reacting_bonds": ["Mo–Cl 2.28 Å, order 1.13"], "charges_e": ["Mo +0.65"], "dipole_D": 1.23, "symmetry_number": 2}, "Al(CH3)3": {"spin": "singlet", "reacting_bonds": ["Al–C 1.96 Å, order 1.05"], "dipole_D": 0.01, "symmetry_number": 6}, "Mo(CH3)Cl4": {"spin": "doublet", "reacting_bonds": ["Mo–C 2.09 Å, order 1.12"], "charges_e": ["Mo +0.66"], "dipole_D": 2.07, "symmetry_number": 1}, "Al(CH3)2Cl": {"spin": "singlet", "reacting_bonds": ["Al–Cl 2.11 Å, order 1.14"], "charges_e": ["Al +0.58"], "dipole_D": 2.18, "symmetry_number": 2}}, "reaction_enthalpy_at_298_K_kJ_mol": {"ωB97M-V": -99.8, "PW6B95-D3(BJ)": -89.8, "PBE0-D3(BJ)": -90.3, "r²SCAN-D4": -84.9, "CCSD(T)": -96.3, "range": "14.9 kJ/mol, 16% of their mean size", "signs": "agree"}, "of_which_zero_point_kJ_mol": 3.8, "reaction_entropy_at_298_K_J_mol_K": 8.5, "ωB97M-V_reaction_free_energy_at_1_bar_kJ_mol": {"100 °C": -103.2, "200 °C": -104.3, "300 °C": -105.4, "400 °C": -106.5}, "paths": [{"whole_spin": "doublet", "tries": 64, "path": "The lowest found. A lower one may exist.", "stages": [{"repeated": "So it was repeated in ωB97X-V, which gave any structure and vibrations here.", "no_barrier": "On the potential the free reactants can fall together into the products' complex with no barrier. ωB97X-V single points at 22 places on that approach, from +0 to -108 kJ/mol over those molecules in their lowest spins (with the zero of the first run), show none over 4 kJ/mol, though one between two of them wouldn't show, and that functional and basis tend to bind more than ωB97M-V does."}], "lowest_complexes_found": [{"what": "the products' complex", "enthalpy_over_the_free_reactants_at_298_K_kJ_mol": {"ωB97M-V": -173.6, "PW6B95-D3(BJ)": -168.7, "PBE0-D3(BJ)": -162.9, "r²SCAN-D4": -151.7, "range": "21.9 kJ/mol, 13% of their mean size", "signs": "agree"}, "entropy_at_298_K_J_mol_K": -186.5, "parting": ["Mo–Cl 2.59 Å, order 0.57", "Al–C 3.58 Å, order 0.00"], "forming": ["Mo–C 2.12 Å, order 1.11", "Al–Cl 2.27 Å, order 0.65"], "other_bonds_between_the_two": ["Cl–Al 2.33 Å, order 0.55"], "charge_on_the_first_reactants_atoms_e": 0.02, "spin_on_them": 1.03}, {"what": "the reactants' complex", "enthalpy_over_the_free_reactants_at_298_K_kJ_mol": {"ωB97M-V": -33.4, "PW6B95-D3(BJ)": -38.7, "PBE0-D3(BJ)": -37.4, "r²SCAN-D4": -40.6, "range": "7.2 kJ/mol, 19% of their mean size", "signs": "agree"}, "entropy_at_298_K_J_mol_K": -163.3, "parting": ["Mo–Cl 2.35 Å, order 0.90", "Al–C 1.97 Å, order 1.03"], "forming": ["Mo–C 3.84 Å, order 0.00", "Al–Cl 2.56 Å, order 0.28"], "charge_on_the_first_reactants_atoms_e": 0.28, "spin_on_them": 0.99}]}], "rates": {"no_saddle": "The methods enter only by the reaction's free energy, so their agreement says nothing of the rate's error.", "°C": [100, 200, 300, 400], "log10_rate_constant_cm3_per_molecule_and_s": {"hard spheres": [-9.5, -9.5, -9.4, -9.4]}, "ωB97M-V_log10_chance_per_collision": [0.0, 0.0, 0.0, 0.0], "ωB97M-V_limited_at_300_°C_by": "the reactants' meeting, so this is only a ceiling, and the need to line up can make the real rate far lower"}, "run_times": ["search over shapes, conformers and spins, with the learned potential OrbMol-v2, 4 runs (6 to 13 atoms): 19 to 28 s each on 4 vCPUs (AMD EPYC, Intel Xeon).", "ωB97X-D3(BJ) relaxations and vibrations, and single points in four functionals, in PySCF (6 atoms): 1,621 s on 16 vCPUs (AMD EPYC).", "ωB97X-D3(BJ) relaxations and vibrations, and single points in four functionals, in PySCF, 2 runs (10 to 13 atoms): 141 to 320 s each on 4 vCPUs (AMD EPYC).", "ωB97X-D3(BJ) relaxations and vibrations, and single points in four functionals, in PySCF (9 atoms): 1,085 s on 8 vCPUs (AMD EPYC).", "search for a reaction's path, with the learned potential OrbMol-v2 (19 atoms): 529 s on 16 vCPUs (AMD EPYC).", "ωB97X-D3(BJ) single points along a path, and a saddle search from its top, in PySCF (19 atoms): 9,901 s on 16 vCPUs (AMD EPYC).", "ωB97X-V single points along a path, in PySCF (19 atoms): 3,922 s on 32 vCPUs (AMD EPYC).", "ωB97X-D3(BJ) relaxation of a complex, its vibrations, and single points in four functionals, in PySCF, 2 runs (19 atoms): 5,026 to 7,264 s each on 16 vCPUs (AMD EPYC).", "CCSD(T) in a triple-zeta basis, and MP2 in that and a quadruple-zeta one, in PySCF, 2 runs (6 to 9 atoms): 2,445 to 5,478 s each on 16 vCPUs (AMD EPYC).", "CCSD(T) in a triple-zeta basis, and MP2 in that and a quadruple-zeta one, in PySCF, 2 runs (10 to 13 atoms): 167 to 398 s each on 8 vCPUs (AMD EPYC)."]}